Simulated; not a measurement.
{"material": "Cmcm ZrSi₂(010) on P6₃mc AlN(11-20)", "family": "metals on semiconductors and insulators", "design": {"substrate": "AlN", "film": "ZrSi2", "fit": 1}, "method": "One abrupt interface between two stoichiometric slabs in vacuum, at 0 K, with the film strained to the substrate. Indices are on the axes of each space group's standard setting. Each crystal was relaxed beforehand in r²SCAN+rVV10 in VASP. The learned potential PET-MAD ranked its faces and endings, and with D3 chose the arrangement, and but for magnetic metals and some other magnets set the film's thinning and inner displacements and each slab's far face, which DFT holds as they are. r²SCAN+rVV10 in our DFT code (PAW, 480 eV, dipole correction) relaxed up to 6 Å on each side of the interface, and the same atoms of each slab alone, for up to three pairs of endings. The values are those of the pair with the highest work of separation less the cost of its two cuts, which is the potential's less what the bare slabs gain in DFT. That pair's bare film is then compared, by its shape, with a table, made once beforehand, of the substrates that this library's calculations relaxed for the same cut of its face. Here the most like of them lies clearly above the lowest in a cell that tiles this one, of those with no more paired anions. So the film is also started from that lowest slab, strained to fit, and relaxed and run in the same way as the search's. It ends 0.26 J/m² lower, so the work of separation, the film's bare levels and the dipole are that film's. Band edges are those of the unstrained bulk crystals in HSE06, plus any spin–orbit shift, lined up by the atoms' potentials in each slab's middle, and followed to the interface along any field there.", "check_against_measurements": {"summary": "The barriers were compared with published measurements on 249 pairs, whatever face was measured and with a pair's two barriers related by its measured gap, and were 0.45 eV off for electrons and 0.53 for holes (root mean square), with the largest misses on wide gaps. Their differences between two substrates under one metal beat predicting none, though for electrons only narrowly without the gaps of over 5 eV, but those between two metals on one substrate didn't: they were 0.44 eV off against 0.38, though 70% of those measured at 0.2 eV or more had the right sign. The works were compared with those of 62 pairs, mostly from liquid drops on ceramics or glass and then raised by 28% (the median by which the solid metals' calculated surface energies exceed their liquids' measured surface tensions), and were 0.76 J/m² too high on average, most of all on nitrides, SiC and diamond, and their differences were worse than predicting none (1.04 against 0.54 J/m²). The dipole is unchecked. Where two metals' barriers were calculated to differ by 0.65 eV or more, the measured difference was typically a third of that, so a ranking of metals is the calculation's, and may not hold in real contacts. The 25 electron barriers that were calculated at 0.6 eV or less, with 1.5 eV or more for holes, were 0.5 eV too low on average. About a fifth of the library was added after this comparison: most of its magnets, ordered alloys and semimetals, every crystal of over 24 atoms, and those with Pr, Nd or a noble gas. Eleven electron barriers with those metals, seven of them Cr's, were then 0.77 eV off, or 0.43 without Cr on BN, which was 2.2 eV too low. Three more were stopped unfinished.", "properties": {"electron barrier": {"bar": "missed, with an error in a change of substrate of 0.63 eV, against a bar of 0.40 and 1.31 for predicting no change", "least_change_taken_as_resolved": "0.65 eV"}, "hole barrier": {"bar": "missed, with an error in a change of substrate of 0.80 eV, against a bar of 0.40 and 1.71 for predicting no change", "least_change_taken_as_resolved": "0.8 eV"}}, "failed": {"a barrier's change between two metals on one substrate": "an error of 0.44 eV, against a bar of 0.40 and 0.38 for predicting no change", "work of separation": "an error in a change of 1.04 J/m², against a bar of 0.45 and 0.54 for predicting no change"}}, "known_limit": "Against measurements of liquid metals on crystals with a gap, this method's works of separation did worse than predicting no change. They are those of ideal, clean faces, and can be many times the measured ones, above all on diamond, SiC and nitrides.", "warnings": ["Nothing tests how far the two crystals would react in time, or whether this interface could be grown. Other faces, endings or oxygen contents can give very different values."], "caution": "Some of these results are doubtful; see the notes after them.", "substrate": {"formula": "AlN", "space_group": "P6_3mc", "lattice_lengths_A": [3.102, 3.102, 4.972], "face": "(11-20)", "cells_in_the_ending": 1, "outer_planes_before_relaxing": "Al₂N₂, Al₂N₂ at 1.6 Å", "on_the_relaxed_bare_face": "each element's outermost atom lies at a depth of 0.0 Å for N and 0.2 Å for Al", "hse06_gap_eV": 5.64, "r2scan_rvv10_gap_without_spin_orbit_coupling_eV": 4.88, "spin_orbit_coupling_included": false, "bare_ionisation_energy_eV": 6.84, "bare_electron_affinity_eV": 1.2}, "film": {"formula": "ZrSi2", "space_group": "Cmcm", "lattice_lengths_A": [3.682, 14.811, 3.664], "face": "(010)", "cells_in_the_ending": 1, "outer_planes_before_relaxing": "Zr, Si at 0.8 Å, Si at 2.3 Å", "on_the_relaxed_bare_face": "each element's outermost atom lies at a depth of 0.0 Å for Si and 0.7 Å for Zr", "note": "The lattice lengths are the unstrained crystal's, and the bare levels the strained film's.", "bare_work_function_eV": 4.46}, "fit": "2 cells of ZrSi₂(010) on 1 of AlN(11-20), with [10-1] along [0001], in 26.7 Å² and 72 atoms; the film is strained by +3.4% and −4.3% in the plane and +0.8% along its normal", "values": {"electron_barrier_eV": 2.25, "hole_barrier_eV": 3.39, "work_of_separation_J_per_m2": 2.88, "shortest_distance_across_A": 2.18, "interface_dipole_eV": 1.01}, "standard_errors": {}, "definitions": {"electron_barrier_eV": "The substrate's conduction edge less the Fermi level.", "hole_barrier_eV": "The Fermi level less the substrate's valence edge.", "work_of_separation_J_per_m2": "The energy to part the interface into two relaxed slabs, with the film still strained.", "shortest_distance_across_A": "The shortest distance between an atom of the substrate and one of the film.", "interface_dipole_eV": "How far joining raises the film's levels against the substrate's, from where a common vacuum level puts them."}, "search": ["the learned potential PET-MAD, with D3's dispersion, relaxed 30 placings of 3 pairs of endings, and has a work of separation of 3.30 J/m² for this one, against its own bare slabs", "AlN ends, before relaxing and in one cell of its face, in Al₂N₂, Al₂N₂ at 1.6 Å", "ZrSi₂ ends, before relaxing and in one cell of its face, in Zr, Si at 0.8 Å, Si at 2.3 Å"], "other_endings": ["with ZrSi₂ ending in Si₂, Zr at 2.1 Å, Si at 2.9 Å, the search's own cells rank 0.35 J/m² behind in the same DFT, and that pair was taken no further", "with ZrSi₂ ending in Si, Zr at 0.8 Å, Si₂ at 2.9 Å, the search's own cells rank 0.62 J/m² behind in the same DFT, and that pair was taken no further"], "bonding": "shortest distance across 2.18 Å (Zr–N, the film's atom first); contacts within 1.17 times their covalent radii and 0.7 Å of both atoms' shortest: Zr–N 7.5 per nm² at 2.18 Å", "structure": {"cell_A": [[4.972, 0.0, 0.0], [0.0, 5.372, 0.0], [0.0, 0.0, 44.8]], "symbols": "Al Al N N Al Al N N Al Al N N Al Al N N Al Al N N Al Al N N Al Al N N Al Al N N Al Al N N Al Al N N Al Al N N Al Al N N Si Si Zr Si Si Zr Si Si Zr Si Si Zr Si Si Zr Si Si Zr Si Si Zr Si Si Zr", "substrate_atoms": 48, "positions_from_the_learned_potential_A": [[4.87, 0.73, 6.74], [2.38, 4.64, 6.73], [3.11, 0.9, 6.56], [0.62, 4.48, 6.57], [0.0, 3.57, 8.05], [2.49, 1.8, 8.05], [3.08, 3.58, 8.08], [0.59, 1.79, 8.09], [4.96, 0.89, 9.66], [2.48, 4.48, 9.66], [3.06, 0.91, 9.64], [0.58, 4.47, 9.64], [4.96, 3.58, 11.19], [2.48, 1.79, 11.19], [3.07, 3.58, 11.19], [0.58, 1.79, 11.19], [4.96, 0.9, 12.74], [2.48, 4.48, 12.74], [3.07, 0.9, 12.74], [0.58, 4.48, 12.74], [4.96, 3.58, 14.29], [2.48, 1.79, 14.29], [3.07, 3.58, 14.29], [0.58, 1.79, 14.29], [4.96, 0.9, 15.84], [2.48, 4.48, 15.84], [3.07, 0.9, 15.84], [0.58, 4.48, 15.84], [4.96, 3.58, 17.39], [2.48, 1.79, 17.39], [3.07, 3.58, 17.39], [0.58, 1.79, 17.39], [4.96, 0.89, 18.93], [2.47, 4.48, 18.93], [3.07, 0.89, 18.95], [0.58, 4.48, 18.95], [4.95, 3.58, 20.47], [2.47, 1.8, 20.47], [3.06, 3.58, 20.49], [0.58, 1.79, 20.49], [4.95, 0.89, 22.02], [2.47, 4.48, 22.02], [3.07, 0.88, 22.05], [0.58, 4.49, 22.05], [4.95, 3.57, 23.54], [2.46, 1.8, 23.54], [3.08, 3.55, 23.52], [0.6, 1.82, 23.53], [4.11, 2.57, 38.23], [1.62, 2.79, 38.24], [2.81, 1.34, 36.06], [2.81, 4.03, 35.27], [4.05, 5.37, 33.73], [4.05, 2.68, 32.91], [0.33, 1.34, 30.77], [2.81, 1.33, 30.77], [1.56, 2.68, 28.64], [4.05, 2.68, 27.82], [2.8, 1.36, 26.23], [0.32, 1.28, 25.61], [1.63, 5.25, 38.23], [4.11, 0.1, 38.24], [0.32, 4.02, 36.06], [0.32, 1.34, 35.27], [1.56, 2.68, 33.73], [1.57, 5.37, 32.91], [2.81, 4.02, 30.77], [0.33, 4.02, 30.77], [4.05, 5.36, 28.64], [1.57, 5.37, 27.82], [0.35, 3.99, 26.24], [2.84, 4.07, 25.61]], "relaxed_positions_A": [[4.87, 0.73, 6.74], [2.38, 4.64, 6.73], [3.11, 0.9, 6.56], [0.62, 4.48, 6.57], [0.0, 3.57, 8.05], [2.49, 1.8, 8.05], [3.08, 3.58, 8.08], [0.59, 1.79, 8.09], [4.96, 0.89, 9.66], [2.48, 4.48, 9.66], [3.06, 0.91, 9.64], [0.58, 4.47, 9.64], [4.96, 3.58, 11.19], [2.48, 1.79, 11.19], [3.07, 3.58, 11.19], [0.58, 1.79, 11.19], [4.96, 0.9, 12.74], [2.48, 4.48, 12.74], [3.07, 0.9, 12.74], [0.58, 4.48, 12.74], [4.96, 3.58, 14.29], [2.48, 1.79, 14.29], [3.07, 3.58, 14.29], [0.58, 1.79, 14.29], [4.96, 0.9, 15.84], [2.48, 4.48, 15.84], [3.07, 0.9, 15.84], [0.58, 4.48, 15.84], [4.96, 3.58, 17.39], [2.48, 1.79, 17.39], [3.07, 3.58, 17.39], [0.58, 1.79, 17.39], [4.96, 0.9, 18.94], [2.48, 4.48, 18.94], [3.07, 0.9, 18.95], [0.58, 4.48, 18.95], [4.96, 3.58, 20.5], [2.48, 1.79, 20.5], [3.07, 3.58, 20.49], [0.58, 1.79, 20.49], [4.97, 0.9, 22.05], [2.48, 4.47, 22.05], [3.08, 0.88, 22.06], [0.59, 4.49, 22.05], [4.97, 3.59, 23.58], [2.48, 1.77, 23.59], [3.1, 3.54, 23.53], [0.61, 1.83, 23.53], [4.11, 2.58, 38.33], [1.62, 2.8, 38.33], [2.81, 1.35, 36.15], [2.8, 4.04, 35.36], [4.05, 5.38, 33.83], [4.05, 2.69, 33.0], [0.32, 1.35, 30.86], [2.81, 1.35, 30.86], [1.56, 2.69, 28.71], [4.05, 2.69, 27.86], [2.8, 1.37, 26.29], [0.32, 1.28, 25.62], [1.62, 5.26, 38.33], [4.1, 0.12, 38.33], [0.32, 4.03, 36.15], [0.31, 1.35, 35.36], [1.56, 2.69, 33.83], [1.56, 5.38, 33.0], [2.81, 4.04, 30.86], [0.32, 4.03, 30.86], [4.05, 5.37, 28.72], [1.57, 5.38, 27.87], [0.35, 4.0, 26.3], [2.84, 4.09, 25.62]], "largest_force_eV_per_A": 0.045}, "notes_on_the_results": {"warnings": ["Alone, the slab of ZrSi₂ has rearranged, moving an atom of Si by 1.5 Å. Its bare levels are that slab's, and the work is measured against it.", "The joined cell is the search's own, and wasn't started again from the lower bare film, so it may not be the lowest. A lower one would have a higher work, and could have another line-up and dipole.", "The comparison with measurements had each search's own bare slabs and joined cell, so it doesn't test a work that is found this way."]}, "run_times": ["structure search with the learned potential PET-MAD and D3 (72 atoms): 108 s on 16 vCPUs (Intel Xeon).", "r²SCAN+rVV10 potentials and edges of a bulk crystal in our DFT code (4 atoms): 4 s on 16 vCPUs (AMD EPYC).", "HSE06 band edges of a bulk crystal in our DFT code (4 atoms): 8 s on 16 vCPUs (Intel Xeon).", "r²SCAN+rVV10 relaxation of a slab in our DFT code, 7 runs (24 to 72 atoms): 23 to 258 s each on 16 vCPUs (AMD EPYC, Intel Xeon).", "r²SCAN+rVV10 single point of a slab in our DFT code, 7 runs (24 to 72 atoms): 11 to 129 s each on 16 vCPUs (AMD EPYC, Intel Xeon).", "r²SCAN+rVV10 relaxation of the film that starts from the table's slab in our DFT code (24 atoms): 41 s on 16 vCPUs (Intel Xeon).", "r²SCAN+rVV10 single point of the film that starts from the table's slab in our DFT code (24 atoms): 56 s on 16 vCPUs (Intel Xeon).", "HSE06 band edges of AlN, at listed points and over the zone, in our DFT code (4 atoms): 10 s on 16 vCPUs (AMD EPYC)."]}